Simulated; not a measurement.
{"property": "cleavage", "host": "InAs", "host_structure": "zinc-blende", "plane": "(1 0 0)", "series": ["The cleavage of zinc-blende InAs", "The cleavage of zinc-blende crystals on (1 0 0)"], "definition": "The work of separation is the energy to part the crystal at a cut, per unit area, and so is the sum of the two new faces' energies. The rigid one moves the two sides apart with no atom relaxed, and the traction is its slope with the opening. The cut is the one with the lowest relaxed work that was found in the plane's own cell, and the lowest work also counts any wider cell that was searched. Griffith's toughness is the stress intensity at which a sharp mode-I crack on this plane releases the lowest work, by anisotropic elasticity in plane strain. It is given as a range over the directions of the crack's front. It leaves out lattice trapping and plastic flow, so a ductile metal's real toughness is far higher. The z axis is the plane's normal, so a slab's upper face is (1 0 0).", "method": "r²SCAN in VASP 6.6.1 (a patched build), on 12 atoms that are 18.3 Å thick, in a cell of 4.32 × 4.32 Å, with about 12.5 Å of vacuum once they're apart. The learned potential PET-MAD ranked 1 cut of the plane's own cell, and searched the lowest for other forms, in 58 relaxations from shakes and bursts of heat. It searched 3 doubled cells and the 2×2 one likewise, for reconstructions and stepped cuts, in 6302 more. r²SCAN then relaxed the starts that are listed, and every value and structure here is DFT's. No atom was added or removed, and a reconstruction of a longer period would be missed. Proposed forms in which a layer peels off were left out, since in a metastable crystal they begin another phase. So were clean faces on which the search's heat or hard shakes had put an atom on another element's site, or sunk one metal below another, which takes diffusion. The slab's middle, with 4 of its atoms, was held as in the crystal. The rest was relaxed on 32 k-points, and the energy is on 72 k-points, with Gaussian smearing of 0.1 eV and, where its faces differ, a dipole correction. A relaxation had that only if the slab has a gap and its two vacuum levels differ by over 1 eV. The closed cell has the same points in the plane, and its cut was opened by lengthening its third vector, with fewer points along that as it opens. All values are from plane waves to 600 eV and the PAW datasets In_d_GW and As_d. Stresses were corrected for the basis's Pulay stress. Moments, parallel on each face, were tried on the atoms that lose bonds, in the rigid cut and in any low slab with a gap under 0.6 eV. A magnetic state is given if it's over 4 meV lower, so where moments are just setting in, a traction can be too high by a few per cent of the peak. PBEsol and r²SCAN+rVV10 repeated the key energies, and the traction at r²SCAN's peak, as single points on its structures, strained to their own lattices, but for r²SCAN+rVV10, which is on r²SCAN's. HSE06 repeated the relaxed work on the unstrained structures and 16 k-points, with r²SCAN's change to the finer mesh added. The other functionals had the starting moments of r²SCAN's magnetic states, and tried no others. Bader's charges are from critic2. Neighbours are listed out to 3.23 Å, or to 1.22 times the nearest one's distance if that is more, and gaps are those on the k-mesh. There is no spin–orbit coupling, zero-point motion or temperature.", "known_errors": "On the cases calculated so far, the main method missed its check against published measurements, most of them taken from abstracts or at second hand: Griffith's toughness was off by 31% (0.18 MPa√m) at the median of 37 measured planes of brittle crystals, and too low in 25, and the order was right in 92% of the pairs whose measurements differ by over 30%. The plane of lowest toughness was one that is seen to cleave most readily in 36 of 47 crystals. In a sample of planes, a finer k-mesh or a thicker slab moved the work by under 1%, but by 3% where a face reconstructs deeply. Single points in a second code, our DFT code, on the same structures gave most works within 2%, and all within about 4%. With dispersion a slab still attracts its images: twice the vacuum raised such functionals' works by up to 0.013 J/m², which is 3% of a layered crystal's. A harder search of the wider cells was then added wherever a wider form competes, except in metallic elements, but such a plane may have a still lower one. The traction is that of the cut of the lowest rigid work, and on the learned potential another cut's peak is over 10% lower in 4% of planes.", "doubts": ["Some of these results are doubtful; see the notes after them."], "rigid_work_of_separation_J_per_m2": {"r2SCAN": 2.99, "PBEsol": 2.92, "r2SCAN+rVV10": 3.24}, "relaxed_work_of_separation_J_per_m2": {"r2SCAN": 2.62, "PBEsol": 2.29, "r2SCAN+rVV10": 2.81, "HSE06": 2.65}, "relaxed_work_of_separation_in_a_wider_cell_J_per_m2": {"r2SCAN": 1.489, "PBEsol": 1.4, "r2SCAN+rVV10": 1.712, "HSE06": 1.422}, "agreement_on_the_lowest_work": "The methods span 0.312 J/m², or 21% of their mean size.", "peak_traction_GPa": {"r2SCAN": 19.5, "PBEsol": 17.8, "r2SCAN+rVV10": 20.0}, "agreement_on_the_traction": "The methods span 2.2 GPa, or 12% of their mean size.", "opening_at_the_peak_r2SCAN_ang": 0.8, "Griffith_toughness_r2SCAN_MPa_sqrt_m": [0.333, 0.342], "stiffness_along_the_normal_r2SCAN_GPa": 82, "cut": {"bonds_broken_in_the_cell": "2 In–As of 2.65 Å", "outermost_atoms": "1 In on the upper face and 1 As on the lower", "gap_between_its_atomic_planes_ang": 1.53, "bonds_broken_per_nm2": 10.7, "rigid_work_per_broken_bond_r2SCAN_eV": 1.74}, "perfect_crystal_r2SCAN": {"space_group": "F-43m (216)", "conventional_cell_to_which_the_indices_refer": {"a_ang": 6.11}, "gap_eV": 0.0, "atoms": [{"element": "As", "neighbours_ang": "4 In at 2.646", "bader_charge_e": -0.83}, {"element": "In", "neighbours_ang": "4 As at 2.646", "bader_charge_e": 0.83}]}, "rigid_opening_r2SCAN": {"columns": ["opening_ang", "energy_J_per_m2", "traction_GPa", "gap_eV", "largest_moment_muB"], "rows": ["0 | 0.0 | 0.01 | 0.0 | –", "0.15 | 0.05 | 6.46 | 0.0 | –", "0.3 | 0.187 | 11.5 | 0.07 | –", "0.45 | 0.392 | 15.5 | 0.0 | –", "0.6 | 0.646 | 18.1 | 0.0 | –", "0.8 | 1.026 | 19.5 | 0.0 | –", "1.05 | 1.497 | 17.7 | 0.0 | –", "1.4 | 2.037 | 13.0 | 0.0 | 0.26", "1.9 | 2.517 | 6.6 | 0.0 | 0.4", "2.6 | 2.8 | 2.44 | 0.0 | 0.47", "3.6 | 2.932 | 0.6 | 0.0 | 0.48", "apart | 2.995 | – | 0.0 | 0.52"]}, "starts_on_the_coarser_mesh_r2SCAN": [{"start": "the rigid cut", "work_J_per_m2": 3.03}, {"start": "the potential's lowest", "work_J_per_m2": 2.62, "ended": "as the one given"}, {"start": "a trial of moments", "work_J_per_m2": 2.97}, {"start": "a shake of the best", "work_J_per_m2": 2.62}, {"start": "the potential's lowest", "cells": 2, "cut": "another, which is stepped", "work_J_per_m2": 1.49, "ended": "as the one given"}, {"start": "the potential's lowest", "cells": 4, "cut": "another, which is stepped", "work_J_per_m2": 1.77}, {"start": "a trial of moments", "cells": 4, "cut": "another, which is stepped", "work_J_per_m2": 1.76}, {"start": "the potential's lowest", "cells": 4, "work_J_per_m2": 1.71}, {"start": "a shake of the best", "cells": 2, "cut": "another, which is stepped", "work_J_per_m2": 1.49}], "relaxed_slab_r2SCAN": {"slab_gap_eV": 0.0, "work_function_eV": {"upper_face": 4.52, "lower_face": 4.32}, "outermost_atoms_of_the_upper_face": [{"element": "In", "depth_ang": 0.0, "moved_outwards_ang": -0.17, "moved_sideways_ang": 1.13, "neighbours_ang": "2 As at 2.767", "bader_charge_e": 0.46}, {"element": "As", "depth_ang": 1.29, "moved_outwards_ang": 0.07, "moved_sideways_ang": 0.03, "neighbours_ang": "2 In at 2.675, 2 In at 2.767", "bader_charge_e": -0.85}], "outermost_atoms_of_the_lower_face": [{"element": "As", "depth_ang": 0.0, "moved_outwards_ang": -0.87, "moved_sideways_ang": 2.46, "neighbours_ang": "1 As at 2.469, 1 In at 2.692, 1 In at 2.743", "bader_charge_e": -0.41}, {"element": "In", "depth_ang": 0.66, "moved_outwards_ang": -0.01, "moved_sideways_ang": 1.53, "neighbours_ang": "1 As at 2.692, 1 As at 2.743, 1 As at 2.794, 1 As at 3.143", "bader_charge_e": 0.67}, {"element": "As", "depth_ang": 2.17, "moved_outwards_ang": 0.01, "moved_sideways_ang": 0.69, "neighbours_ang": "1 As at 2.469, 2 In at 2.736, 1 In at 2.794, 1 In at 3.143", "bader_charge_e": -0.6}], "structure": {"cell_ang": [[4.32, 0.0, 0.0], [0.0, 4.32, 0.0], [0.0, 0.0, 29.3]], "atoms_ang": ["As -0.209 1.503 7.124", "In 2.600 3.631 7.783", "As 0.679 2.276 9.294", "In 4.303 4.436 10.822", "As 2.160 4.320 12.360", "In 6.481 6.481 13.888", "As 4.320 6.481 15.415", "In 8.641 8.641 16.942", "As 6.482 8.642 18.459", "In 10.771 10.803 20.012", "As 8.614 10.805 21.589", "In 14.089 12.966 22.877"]}}, "slab_in_the_wider_cell_r2SCAN": {"cell": "6.11 × 6.11 Å", "sort": "a stepped cut, which shares the atoms otherwise between the sides", "slab_gap_eV": 0.81, "ionisation_energy_of_the_highest_filled_level_which_may_be_a_surface_state_eV": 4.91, "outermost_atoms_of_either_face": [{"element": "In", "depth_ang": 0.0, "neighbours_ang": "2 As at 2.488", "bader_charge_e": 0.61}, {"element": "As", "depth_ang": 0.19, "neighbours_ang": "1 In at 2.488, 2 In at 2.722", "bader_charge_e": -0.63}, {"element": "In", "depth_ang": 1.82, "neighbours_ang": "2 As at 2.655, 2 As at 2.722", "bader_charge_e": 0.75}], "structure": {"cell_ang": [[4.32, -4.32, 0.0], [4.32, 4.32, 0.0], [0.0, 0.0, 30.8]], "atoms_ang": ["As -4.642 -2.160 7.671", "As 0.319 -2.160 7.671", "In -2.161 -2.160 7.476", "In -0.001 -4.320 9.295", "As -6.482 -4.326 10.839", "As -2.161 -4.314 10.839", "In -4.322 -4.320 9.295", "In -2.161 -6.480 12.357", "As -8.642 -6.480 13.888", "As -4.322 -6.480 13.888", "In -6.482 -6.480 12.368", "In -4.322 -8.640 15.415", "As -10.802 -8.640 16.943", "As -6.482 -8.640 16.943", "In -8.642 -8.640 15.415", "In -6.482 -10.800 18.463", "As -12.969 -10.800 19.992", "As -8.636 -10.800 19.992", "In -10.802 -10.800 18.474", "In -8.642 -12.961 21.536", "As -15.123 -13.281 23.160", "As -10.802 -12.641 23.160", "In -12.962 -12.961 21.536", "In -10.802 -15.121 23.355"]}}, "notes_on_the_results": {"doubts": ["From either of two starts, a single point for PBEsol's value kept under half the moments of the state that it repeats, so it may be another magnetic state's.", "Even in the plane's own cell, the clean faces are a reconstruction that the search found, and which may need heat to form. Relaxed as they were cut, their work without spin is 0.41 J/m², or 16%, higher.", "The cut's two faces differ, and charge or a field can pass between them through so thin a slab. The work may then depend on its thickness. The rigid cut has no gap, as is usual for a polar cut, whose work may be much lower with a stepped cut in a larger cell than was searched."]}, "run_times": ["r²SCAN relaxation of the crystal, in VASP (2 atoms): 173 s on 16 vCPUs (AMD EPYC).", "a search of cuts and their faces on the learned potential PET-MAD (12 atoms): 104 s on 16 vCPUs (AMD EPYC).", "r²SCAN relaxation of a slab, in VASP, 5 runs (12 to 24 atoms): 673 to 1,463 s each on 16 vCPUs (AMD EPYC).", "r²SCAN trial of moments, in VASP, 2 runs (12 atoms): 859 to 1,560 s each on 16 vCPUs (AMD EPYC).", "r²SCAN relaxation of a slab, from a shake, in VASP, 2 runs (12 to 24 atoms): 769 to 4,172 s each on 16 vCPUs (AMD EPYC).", "r²SCAN single point of the closed cell, in VASP, 2 runs (12 atoms): 127 to 258 s each on 16 vCPUs (AMD EPYC).", "r²SCAN single point of a slab, in VASP, 7 runs (12 to 24 atoms): 336 to 3,798 s each on 16 vCPUs (AMD EPYC, Intel Xeon).", "r²SCAN single point of a partly opened cut, in VASP, 10 runs (12 atoms): 594 to 10,349 s each on 16 vCPUs (AMD EPYC, Intel Xeon).", "PBEsol relaxation of the crystal, in VASP (2 atoms): 38 s on 16 vCPUs (AMD EPYC).", "PBEsol single point of the closed cell, in VASP (12 atoms): 173 s on 16 vCPUs (AMD EPYC).", "PBEsol single point of a slab, in VASP, 5 runs (12 to 24 atoms): 415 to 2,206 s each on 16 vCPUs (AMD EPYC, Intel Xeon).", "PBEsol single point of a partly opened cut, in VASP (12 atoms): 314 s on 16 vCPUs (AMD EPYC).", "r²SCAN+rVV10 single point of the closed cell, in VASP (12 atoms): 532 s on 16 vCPUs (AMD EPYC).", "r²SCAN+rVV10 single point of a slab, in VASP, 4 runs (12 to 24 atoms): 735 to 4,289 s each on 16 vCPUs (AMD EPYC, Intel Xeon).", "r²SCAN+rVV10 single point of a partly opened cut, in VASP (12 atoms): 757 s on 16 vCPUs (AMD EPYC).", "HSE06 single point of the closed cell, in VASP (12 atoms): 2,674 s on 32 vCPUs (AMD EPYC).", "HSE06 single point of a slab, in VASP, 3 runs (12 to 24 atoms): 6,558 to 19,772 s each on 32 vCPUs (AMD EPYC).", "a search of faces in a wider cell on the learned potential PET-MAD, 9 runs (24 to 48 atoms): 520 to 8,073 s each on 16 vCPUs (AMD EPYC, Intel Xeon).", "r²SCAN relaxation of a slab, in VASP, 4 runs (48 atoms): 6,474 to 30,424 s each on 32 vCPUs (AMD EPYC, Intel Xeon).", "r²SCAN trial of moments, in VASP, 2 runs (48 atoms): 10,663 to 22,482 s each on 32 vCPUs (AMD EPYC, Intel Xeon).", "r²SCAN phonons and stiffness of the unstrained crystal, in VASP (32 atoms): 4,674 s on 32 vCPUs (AMD EPYC)."]}